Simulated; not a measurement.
{"material": "amorphous Sb₂₃Si₆Se₆₃.₉S₇.₁", "family": "chalcogenide glasses", "design": {"Ge": 0, "As": 0, "Sb": 23, "Si": 6, "Ga": 0, "chalcogens": {"Se": 90, "S": 10}}, "nominal_atomic_percent": {"Sb": 23, "Si": 6, "Se": 63.9, "S": 7.1}, "method": "One small cell of this glass. Two learned potentials were used, both NEPs fitted to r²SCAN-D3. The second is the first, fitted further with 1,739 structures of Sb with S, Se or Te. The second quenched this cell from the melt, at the density of its own larger glasses. The first's quench, which is also among the runs, only gave the glass's own record its density. r²SCAN-D3 in the DFT code relaxed the atoms without spin, with the volume held, and HSE06 was run on the result. A gap lies between a cell's highest filled and lowest empty levels at Γ. The gap without tail states leaves about four orbitals per hundred atoms out of each band. The formation energy is from the elements' crystals, with no correction. The quench is many orders of magnitude faster than any real melt's, and the glass has no hydrogen or pores, so a deposited film may be denser or lighter. This composition may crystallise or unmix when it is really melted. The potentials' structures are approximate, which can leave the gaps a little too narrow, and the second's haven't been compared with measurements. No glass with Sb and without Ge was compared with measurements.", "check_against_measurements": "None of these values has been checked against measurements.", "atoms_in_the_cell": {"S": 6, "Sb": 18, "Se": 50, "Si": 4}, "shows_crystalline_order": false, "formation_energy_ev_per_atom": -0.149, "r2scan_gap_ev": null, "r2scan_gap_without_tail_states_ev": 1.557, "hse06_gap_ev": null, "hse06_gap_without_tail_states_ev": 2.039, "relaxation": {"converged": true, "largest_force_left_ev_per_angstrom": 0.04}, "structure_from_the_learned_potential": {"cubic_cell_side_angstrom": 13.392, "positions_angstrom": {"S": [[8.051, 4.701, 10.35], [8.396, 9.285, 1.473], [2.62, 9.366, 0.64], [10.784, 3.262, 6.452], [6.835, 11.405, 3.732], [1.348, 10.373, 10.932]], "Sb": [[12.098, 5.217, 1.809], [7.369, 9.403, 12.639], [11.919, 7.532, 12.363], [0.023, 1.819, 4.306], [1.299, 9.752, 6.463], [0.333, 5.342, 6.572], [4.055, 13.313, 9.899], [1.148, 11.256, 13.248], [9.65, 4.05, 12.148], [3.549, 4.331, 5.019], [7.74, 0.293, 3.654], [11.153, 9.399, 4.514], [4.68, 6.706, 8.082], [7.735, 10.131, 6.877], [2.146, 5.495, 0.606], [7.45, 5.481, 5.862], [7.277, 0.902, 13.06], [1.472, 1.87, 13.181]], "Se": [[12.855, 7.717, 1.385], [7.884, 3.263, 0.483], [12.514, 1.473, 10.662], [13.279, 11.563, 9.773], [6.317, 11.934, 9.775], [5.548, 7.573, 13.074], [11.12, 10.714, 10.274], [9.899, 11.549, 7.34], [4.013, 0.788, 7.39], [9.723, 6.433, 13.294], [11.743, 1.272, 6.257], [3.018, 13.065, 13.093], [5.471, 4.012, 6.798], [5.707, 1.474, 2.445], [0.094, 4.561, 12.668], [7.769, 1.373, 7.687], [1.199, 9.615, 3.84], [3.415, 5.379, 9.936], [11.227, 2.405, 2.886], [1.646, 3.141, 6.773], [6.097, 0.136, 6.585], [4.196, 10.078, 6.749], [3.644, 3.425, 0.267], [5.874, 11.32, 0.223], [3.775, 1.054, 3.746], [3.517, 12.132, 3.499], [5.493, 1.984, 10.628], [4.948, 5.513, 2.937], [13.346, 13.077, 2.701], [10.392, 11.853, 5.08], [9.862, 7.72, 9.326], [1.06, 4.704, 2.886], [1.541, 6.792, 9.974], [3.668, 8.734, 12.217], [10.995, 5.928, 4.164], [2.699, 6.681, 6.235], [9.045, 0.737, 11.09], [12.364, 0.651, 12.864], [12.23, 8.691, 6.736], [8.046, 3.783, 3.999], [0.824, 12.332, 6.203], [7.712, 8.667, 9.139], [5.996, 7.037, 4.34], [9.495, 5.433, 8.847], [13.2, 5.487, 9.138], [1.416, 1.964, 10.527], [11.11, 10.085, 12.534], [4.136, 9.18, 8.891], [9.039, 12.934, 1.388], [8.903, 8.377, 5.366]], "Si": [[10.287, 3.804, 4.428], [7.538, 11.205, 1.758], [1.324, 11.883, 4.045], [7.184, 0.648, 9.779]]}}, "structure_relaxed_by_dft": {"cubic_cell_side_angstrom": 13.392, "positions_angstrom": {"S": [[7.44, 4.852, 10.497], [8.896, 9.87, 1.686], [2.806, 9.394, 0.468], [11.208, 3.3, 6.306], [6.817, 11.534, 4.106], [1.559, 10.091, 10.938]], "Sb": [[12.106, 5.49, 1.628], [7.605, 9.661, 12.922], [11.813, 7.66, 12.176], [0.148, 1.615, 4.164], [1.037, 9.528, 6.641], [0.118, 5.042, 6.535], [3.71, 0.077, 10.257], [1.236, 11.299, 13.123], [9.244, 4.293, 12.066], [3.548, 4.314, 4.736], [7.536, 0.568, 4.462], [11.151, 9.225, 4.452], [4.673, 6.749, 7.662], [7.691, 10.078, 6.84], [2.168, 5.634, 0.67], [7.532, 5.419, 5.447], [6.887, 1.272, 0.168], [1.47, 1.882, 13.267]], "Se": [[12.677, 8.022, 1.176], [7.428, 3.846, 0.413], [13.303, 1.173, 10.0], [0.299, 11.052, 9.45], [6.063, 11.899, 10.152], [5.988, 7.707, 0.109], [11.423, 10.195, 9.756], [9.661, 11.807, 6.942], [4.072, 1.181, 7.757], [9.568, 6.656, 13.166], [11.863, 1.197, 6.192], [3.09, 13.187, 13.272], [5.54, 3.993, 6.386], [5.281, 1.477, 3.38], [0.09, 4.804, 12.687], [7.815, 1.342, 8.284], [0.834, 9.267, 3.951], [3.306, 5.802, 9.684], [11.459, 2.447, 2.743], [1.506, 3.011, 6.783], [6.074, 0.17, 7.122], [5.059, 10.08, 6.372], [3.553, 3.46, 0.3], [6.05, 11.497, 0.548], [3.765, 0.135, 4.545], [3.402, 11.545, 3.255], [5.404, 1.923, 11.072], [4.966, 5.255, 2.701], [13.134, 12.721, 2.77], [10.567, 11.787, 4.828], [9.609, 7.385, 9.007], [0.943, 5.03, 2.942], [1.235, 6.904, 9.496], [4.174, 8.566, 12.294], [10.798, 5.978, 4.21], [2.893, 6.679, 5.787], [8.75, 0.704, 11.803], [12.818, 13.353, 11.948], [11.965, 8.789, 6.849], [8.275, 3.419, 3.893], [1.097, 12.143, 6.174], [7.926, 8.986, 9.24], [6.344, 6.875, 3.695], [8.607, 5.263, 8.69], [12.969, 5.296, 9.116], [1.872, 2.352, 10.666], [11.131, 10.203, 12.067], [4.179, 9.295, 8.361], [8.783, 0.147, 2.053], [8.68, 8.456, 5.211]], "Si": [[10.484, 3.791, 4.289], [7.654, 11.514, 2.155], [1.242, 11.504, 3.977], [7.065, 0.509, 10.282]]}}, "notes_on_the_results": {"why_null": "Values of r2scan_gap_ev and hse06_gap_ev that aren't known to be sound are left out."}, "run_times": ["the first learned potential's quench at 0.5 K/ps in LAMMPS, 4 melts to a run, 4 runs (399 to 401 atoms): 5,078 to 8,883 s each on 4 vCPUs (AMD EPYC, Intel Xeon).", "the second learned potential's quench at 0.5 K/ps in LAMMPS, 16 melts to a run: 7,215 s on 16 vCPUs (AMD EPYC).", "the second learned potential's quench of small cells in LAMMPS, 6 cells to a run: 120 s on 8 vCPUs (AMD EPYC).", "r²SCAN-D3 relaxation of the atoms in the DFT code, 6 cells to a run: 790 s on 16 vCPUs (Intel Xeon).", "HSE06 single point, 6 cells to a run: 418 s on 16 vCPUs (Intel Xeon).", "r²SCAN-D3 single point, 6 cells to a run: 90 s on 16 vCPUs (Intel Xeon)."]}